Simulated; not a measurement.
{"material": "P6₄22 TaSi₂(0001) on Fm-3m GeTe(111)", "family": "metals on semiconductors and insulators", "design": {"substrate": "GeTe Fm-3m", "film": "TaSi2", "fit": 1}, "method": "One abrupt interface between two stoichiometric slabs in vacuum, at 0 K, with the film strained to the substrate. Indices are on the axes of each space group's standard setting. Each crystal was relaxed beforehand in r²SCAN+rVV10 in VASP. The learned potential PET-MAD ranked its faces and endings, and with D3 chose the arrangement, and but for magnetic metals and some other magnets set the film's thinning and inner displacements and each slab's far face, which DFT holds as they are. r²SCAN+rVV10 in our DFT code (PAW, 480 eV, dipole correction) relaxed up to 6 Å on each side of the interface, and the same atoms of each slab alone, for up to three pairs of endings. The values are those of the pair with the highest work of separation less the cost of its two cuts, which is the potential's less what the bare slabs gain in DFT. Band edges are those of the unstrained bulk crystals in HSE06, plus any spin–orbit shift from r²SCAN in VASP, lined up by the atoms' potentials in each slab's middle, and followed to the interface along any field there.", "check_against_measurements": {"summary": "The barriers were compared with published measurements on 249 pairs, whatever face was measured and with a pair's two barriers related by its measured gap, and were 0.45 eV off for electrons and 0.53 for holes (root mean square), with the largest misses on wide gaps. Their differences between two substrates under one metal beat predicting none, though for electrons only narrowly without the gaps of over 5 eV, but those between two metals on one substrate didn't: they were 0.44 eV off against 0.38, though 70% of those measured at 0.2 eV or more had the right sign. The works were compared with those of 62 pairs, mostly from liquid drops on ceramics or glass and then raised by 28% (the median by which the solid metals' calculated surface energies exceed their liquids' measured surface tensions), and were 0.76 J/m² too high on average, most of all on nitrides, SiC and diamond, and their differences were worse than predicting none (1.04 against 0.54 J/m²). The dipole is unchecked. Where two metals' barriers were calculated to differ by 0.65 eV or more, the measured difference was typically a third of that, so a ranking of metals is the calculation's, and may not hold in real contacts. The 25 electron barriers that were calculated at 0.6 eV or less, with 1.5 eV or more for holes, were 0.5 eV too low on average. About a fifth of the library was added after this comparison: most of its magnets, ordered alloys and semimetals, every crystal of over 24 atoms, and those with Pr, Nd or a noble gas. Eleven electron barriers with those metals, seven of them Cr's, were then 0.77 eV off, or 0.43 without Cr on BN, which was 2.2 eV too low. Three more were stopped unfinished.", "properties": {"electron barrier": {"bar": "missed, with an error in a change of substrate of 0.63 eV, against a bar of 0.40 and 1.31 for predicting no change", "least_change_taken_as_resolved": "0.65 eV"}, "hole barrier": {"bar": "missed, with an error in a change of substrate of 0.80 eV, against a bar of 0.40 and 1.71 for predicting no change", "least_change_taken_as_resolved": "0.8 eV"}}, "failed": {"a barrier's change between two metals on one substrate": "an error of 0.44 eV, against a bar of 0.40 and 0.38 for predicting no change", "work of separation": "an error in a change of 1.04 J/m², against a bar of 0.45 and 0.54 for predicting no change"}}, "known_limit": "Against measurements of liquid metals on crystals with a gap, this method's works of separation did worse than predicting no change. They are those of ideal, clean faces, and can be many times the measured ones, above all on diamond, SiC and nitrides. Our DFT code often warns that a k-mesh, which is shifted off Γ, lacks the crystal's symmetry. For 107 bulk crystals with that warning, the HSE06 gaps were within 0.1 eV of VASP's. Its effect on the slabs is untested.", "warnings": ["Spin–orbit coupling may close or invert GeTe's gap, which these edges don't allow for, so they may be out by a few tenths of an eV.", "Nothing tests how far the two crystals would react in time, or whether this interface could be grown. Other faces, endings or oxygen contents can give very different values."], "caution": "Some of these results are doubtful; see the notes after them.", "substrate": {"formula": "GeTe", "space_group": "Fm-3m", "lattice_lengths_A": [5.945, 5.945, 5.945], "face": "(111)", "cells_in_the_ending": 2, "outer_planes_before_relaxing": "Ge, Te₂ at 1.7 Å", "on_the_relaxed_bare_face": "each element's outermost atom lies at a depth of 0.0 Å for Ge and 1.3 Å for Te", "hse06_gap_eV": 0.28, "r2scan_rvv10_gap_without_spin_orbit_coupling_eV": 0.12, "spin_orbit_coupling_included": true, "bare_ionisation_energy_eV": 4.43, "bare_electron_affinity_eV": 4.15}, "film": {"formula": "TaSi2", "space_group": "P6_422", "lattice_lengths_A": [4.767, 4.767, 6.553], "face": "(0001)", "cells_in_the_ending": 1, "outer_planes_before_relaxing": "TaSi₂, TaSi₂ at 2.2 Å", "on_the_relaxed_bare_face": "each element's outermost atom lies at a depth of 0.0 Å for Si and 0.2 Å for Ta", "note": "The lattice lengths are the unstrained crystal's, and the bare levels the strained film's.", "bare_work_function_eV": 4.38}, "fit": "3 cells of TaSi₂(0001) on 4 of GeTe(111), with [01-10] along [01-1], in 61.2 Å² and 110 atoms; the film is strained by +1.8% and +1.8% in the plane and −0.5% along its normal", "values": {"electron_barrier_eV": 0.29, "hole_barrier_eV": -0.01, "work_of_separation_J_per_m2": 1.55, "shortest_distance_across_A": 2.38, "interface_dipole_eV": -0.06}, "standard_errors": {"electron_barrier_eV": 0.2, "hole_barrier_eV": 0.2, "interface_dipole_eV": 0.2}, "definitions": {"electron_barrier_eV": "The substrate's conduction edge less the Fermi level.", "hole_barrier_eV": "The Fermi level less the substrate's valence edge.", "work_of_separation_J_per_m2": "The energy to part the interface into two relaxed slabs, with the film still strained.", "shortest_distance_across_A": "The shortest distance between an atom of the substrate and one of the film.", "interface_dipole_eV": "How far joining raises the film's levels against the substrate's, from where a common vacuum level puts them.", "standard_errors": "Rough allowances for tied endings, a field in a slab, charge in r²SCAN's bands or a semimetal's gap on the k-mesh. They aren't statistical, and leave out the method's own error."}, "search": ["the learned potential PET-MAD, with D3's dispersion, relaxed 30 placings, and has a work of separation of 1.60 J/m² for this one", "GeTe(111) is made neutral by a partly filled outer plane, and ends, before relaxing and in 2 cells of its face, in Ge, Te₂ at 1.7 Å", "TaSi₂ ends, before relaxing and in one cell of its face, in TaSi₂, TaSi₂ at 2.2 Å", "TaSi₂ is chiral, and the search may have laid it in either hand"], "other_endings": [], "bonding": "shortest distance across 2.38 Å (Si–Ge, the film's atom first); contacts within 1.17 times their covalent radii and 0.7 Å of both atoms' shortest: Si–Ge 3.3 per nm² at 2.38 Å, Ta–Ge 4.9 per nm² at 2.56–2.92 Å, Ta–Te 3.3 per nm² at 2.94–2.98 Å", "structure": {"cell_A": [[4.204, 7.281, 0.0], [-8.407, 0.0, 0.0], [0.0, 0.0, 50.4]], "symbols": "Ge Te Te Ge Ge Te Te Ge Ge Te Te Ge Ge Te Te Ge Ge Te Te Ge Ge Te Te Ge Ge Te Te Ge Ge Te Te Ge Ge Te Te Ge Ge Te Te Ge Ge Te Te Ge Ge Te Te Ge Ge Te Te Ge Ge Te Te Ge Ta Si Si Ta Si Si Ta Si Si Ta Si Si Ta Si Si Ta Si Si Ta Si Si Ta Si Si Ta Si Si Ta Si Si Ta Si Si Ta Si Si Ta Si Si Ta Si Si Ta Si Si Ta Si Si Ta Si Si Ta Si Si", "substrate_atoms": 56, "positions_from_the_learned_potential_A": [[-2.09, 6.06, 7.02], [-4.19, 4.82, 8.39], [-2.1, 1.15, 8.41], [0.01, 0.04, 9.94], [-2.1, 3.71, 10.46], [-2.1, 6.01, 12.01], [-4.2, 2.41, 11.93], [-2.1, 1.21, 13.69], [-0.0, 4.85, 13.69], [-4.2, 7.28, 15.41], [-2.1, 3.64, 15.41], [-4.2, 2.43, 17.13], [-2.1, 6.07, 17.13], [-2.1, 1.21, 18.84], [-0.0, 4.85, 18.84], [-2.1, 3.64, 20.56], [4.2, 7.28, 20.56], [-4.2, 2.43, 22.27], [-2.1, 6.07, 22.27], [-4.2, 4.85, 23.99], [-2.1, 1.21, 23.99], [-2.1, 3.62, 25.8], [-8.39, 0.01, 25.63], [-2.11, 6.07, 27.1], [-3.99, 2.46, 27.9], [-4.2, 5.03, 28.95], [-2.12, 1.52, 29.84], [-2.11, 5.16, 30.86], [2.12, 6.06, 7.02], [0.01, 4.82, 8.39], [-6.3, 1.15, 8.41], [-4.2, 0.04, 9.94], [2.11, 3.71, 10.46], [2.1, 6.01, 12.01], [0.0, 2.41, 11.93], [-6.31, 1.21, 13.69], [-4.2, 4.85, 13.69], [0.0, 7.28, 15.41], [-6.31, 3.64, 15.41], [0.0, 2.43, 17.13], [2.1, 6.07, 17.13], [-6.31, 1.21, 18.84], [-4.2, 4.85, 18.84], [2.1, 3.64, 20.56], [-0.0, 7.28, 20.56], [0.0, 2.43, 22.27], [2.1, 6.07, 22.27], [0.0, 4.85, 23.99], [-6.31, 1.21, 23.99], [2.1, 3.71, 25.7], [-4.23, 0.01, 25.63], [2.1, 6.03, 27.19], [-0.22, 2.43, 27.96], [-0.02, 5.03, 28.95], [-6.31, 1.38, 29.78], [2.09, 4.0, 30.38], [-4.22, 1.42, 43.26], [-1.41, 1.48, 43.38], [-7.03, 1.35, 43.38], [-6.32, 2.63, 41.2], [-4.89, 0.14, 41.2], [-3.55, 2.69, 41.2], [-6.32, 0.2, 39.05], [-3.55, 0.15, 39.04], [-4.89, 2.68, 39.04], [-4.22, 1.42, 36.86], [-1.35, 1.42, 36.88], [-7.09, 1.42, 36.87], [-6.32, 2.64, 34.74], [-4.9, 0.15, 34.68], [-3.52, 2.68, 34.7], [-6.32, 0.21, 32.49], [-3.56, 0.17, 32.51], [-4.83, 2.6, 32.56], [-4.22, 6.27, 43.26], [-1.41, 6.34, 43.38], [1.38, 6.2, 43.38], [-2.12, 0.2, 41.2], [-4.89, 4.99, 41.2], [-7.75, 0.26, 41.2], [2.09, 5.06, 39.05], [-3.55, 5.01, 39.04], [-0.68, 0.25, 39.04], [-4.21, 6.28, 36.88], [-1.35, 6.29, 36.87], [1.34, 6.29, 36.9], [-2.12, 0.2, 34.73], [-4.9, 4.99, 34.81], [-7.75, 0.26, 34.68], [2.09, 5.04, 32.72], [-3.72, 5.06, 32.66], [-0.67, 0.15, 32.51], [-0.01, 3.84, 43.26], [-5.61, 3.91, 43.38], [-2.83, 3.78, 43.38], [-2.12, 5.05, 41.2], [-0.68, 2.57, 41.2], [0.65, 5.12, 41.2], [-2.12, 2.63, 39.05], [0.65, 2.58, 39.04], [-0.68, 5.11, 39.04], [-0.03, 3.83, 36.88], [-5.57, 3.83, 36.9], [-2.88, 3.84, 36.88], [-2.12, 5.06, 34.74], [-0.7, 2.57, 34.7], [0.66, 5.14, 34.81], [-2.11, 2.69, 32.51], [0.61, 2.61, 32.56], [-0.52, 5.01, 32.67]], "relaxed_positions_A": [[-2.09, 6.06, 7.02], [-4.19, 4.82, 8.39], [-2.1, 1.15, 8.41], [0.01, 0.04, 9.94], [-2.1, 3.71, 10.46], [-2.1, 6.01, 12.01], [-4.2, 2.41, 11.93], [-2.1, 1.21, 13.69], [0.0, 4.85, 13.69], [-4.2, 7.28, 15.41], [-2.1, 3.64, 15.41], [-4.2, 2.43, 17.13], [-2.1, 6.07, 17.13], [-2.1, 1.21, 18.84], [0.0, 4.85, 18.84], [-2.1, 3.64, 20.56], [4.2, 7.28, 20.56], [-4.2, 2.43, 22.27], [-2.1, 6.07, 22.27], [-4.2, 4.85, 23.99], [-2.1, 1.21, 23.99], [-2.14, 3.59, 25.79], [-8.42, 0.02, 25.65], [-2.06, 6.02, 27.07], [-3.94, 2.4, 27.98], [-4.17, 4.97, 28.92], [-2.09, 1.44, 29.88], [-2.12, 5.12, 30.89], [2.12, 6.06, 7.02], [0.01, 4.82, 8.39], [-6.3, 1.15, 8.41], [-4.2, 0.04, 9.94], [2.11, 3.71, 10.46], [2.1, 6.01, 12.01], [0.0, 2.41, 11.93], [-6.31, 1.21, 13.69], [-4.2, 4.85, 13.69], [0.0, 7.28, 15.41], [-6.31, 3.64, 15.41], [0.0, 2.43, 17.13], [2.1, 6.07, 17.13], [-6.31, 1.21, 18.84], [-4.2, 4.85, 18.84], [2.1, 3.64, 20.56], [0.0, 7.28, 20.56], [0.0, 2.43, 22.27], [2.1, 6.07, 22.27], [0.0, 4.85, 23.99], [-6.31, 1.21, 23.99], [2.07, 3.67, 25.68], [-4.22, 0.02, 25.66], [2.11, 6.0, 27.12], [-0.17, 2.37, 28.08], [-0.05, 4.99, 28.93], [-6.31, 1.41, 29.81], [2.14, 4.04, 30.4], [-4.23, 1.45, 43.3], [-1.42, 1.52, 43.42], [-7.04, 1.39, 43.42], [-6.33, 2.66, 41.24], [-4.9, 0.17, 41.24], [-3.56, 2.72, 41.23], [-6.33, 0.24, 39.08], [-3.56, 0.19, 39.08], [-4.9, 2.72, 39.08], [-4.23, 1.45, 36.88], [-1.35, 1.46, 36.9], [-7.1, 1.44, 36.89], [-6.32, 2.67, 34.72], [-4.89, 0.17, 34.68], [-3.56, 2.73, 34.7], [-6.34, 0.19, 32.53], [-3.57, 0.17, 32.46], [-4.82, 2.6, 32.53], [-4.23, 6.3, 43.3], [-1.42, 6.37, 43.42], [1.37, 6.24, 43.42], [-2.13, 0.23, 41.24], [-4.9, 5.03, 41.24], [-7.77, 0.3, 41.23], [2.07, 5.09, 39.08], [-3.56, 5.04, 39.08], [-0.69, 0.29, 39.08], [-4.22, 6.32, 36.91], [-1.35, 6.33, 36.9], [1.3, 6.32, 36.92], [-2.13, 0.25, 34.73], [-4.9, 5.0, 34.81], [-7.79, 0.3, 34.68], [2.07, 5.05, 32.74], [-3.73, 5.12, 32.65], [-0.69, 0.12, 32.49], [-0.03, 3.88, 43.3], [-5.62, 3.94, 43.42], [-2.84, 3.81, 43.42], [-2.13, 5.09, 41.24], [-0.69, 2.6, 41.24], [0.64, 5.15, 41.23], [-2.13, 2.66, 39.08], [0.64, 2.62, 39.08], [-0.69, 5.14, 39.08], [-0.04, 3.87, 36.9], [-5.57, 3.86, 36.92], [-2.9, 3.86, 36.91], [-2.13, 5.09, 34.75], [-0.71, 2.6, 34.72], [0.64, 5.19, 34.81], [-2.14, 2.71, 32.53], [0.57, 2.67, 32.56], [-0.53, 5.06, 32.66]], "largest_force_eV_per_A": 0.046}, "notes_on_the_results": {"warnings": ["GeTe's bare levels, and so the dipole, are those of its partly filled plane, and may be far from a real surface's. So may the line-up, where the crystals hardly bond.", "The Fermi level has reached r²SCAN's own valence band, whose carriers hold it back, so the barriers are less sure. The edges are read just behind the relaxed atoms.", "A negative barrier's size isn't reliable, since the edges were corrected after the charge had settled, and the k-mesh misses the band's extremum. It means that there is little or no barrier, and that the other is about the gap.", "The joined cell has rearranged, moving an atom of Ge in GeTe by 1.5 Å, and another search could end elsewhere."]}, "run_times": ["structure search with the learned potential PET-MAD and D3 (110 atoms): 178 s on 16 vCPUs (AMD EPYC).", "r²SCAN+rVV10 potentials and edges of a bulk crystal in our DFT code (2 atoms): 3 s on 16 vCPUs (AMD EPYC).", "HSE06 band edges of a bulk crystal in our DFT code (2 atoms): 5 s on 16 vCPUs (AMD EPYC).", "r²SCAN+rVV10 relaxation of a slab in our DFT code, 3 runs (54 to 110 atoms): 35 to 132 s each on 16 vCPUs (AMD EPYC, Intel Xeon).", "r²SCAN+rVV10 single point of a slab in our DFT code (110 atoms): 400 s on 60 vCPUs (Intel Xeon).", "r²SCAN+rVV10 single point of a slab in our DFT code, 2 runs (54 to 56 atoms): 114 to 206 s each on 16 vCPUs (AMD EPYC, Intel Xeon)."]}